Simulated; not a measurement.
{"formula": "Li3BaTcN3", "space_group": "R-3", "property": "band gap", "method": {"name": "HSE06, without phonons or spin–orbit coupling, but for the values that name the coupling", "program": "dft", "known_error": "In our tests on 150 semiconductors to which it gave 1 to 4 eV, HSE06 missed the measured gap by 0.3 eV on average, and was up to about 1 eV too narrow in ionic ones."}, "notes": ["HSE06's band edges were sought on its k-mesh, at points where the ground state's bands lie at or near their edges, and where its own levels pointed to a narrower gap. So a place that symmetry doesn't fix is usually taken from those bands, and is only rough.", "Coordinates of k are in the reciprocal axes of the conventional cell."], "structure": {"cell": {"a": 5.97, "c": 19.893}, "sites": [["Li", "18f", 0.0258, 0.3915, 0.3676], ["Ba", "6c", 0, 0, 0.163], ["Tc", "6c", 0, 0, 0.4375], ["N", "18f", 0.0045, 0.2956, 0.5959]], "relaxed_in": "r²SCAN", "starting_structure": "a guess, made by putting other elements into a structure that a learned potential had relaxed, and scaling its cell"}, "values": {"band_gap_eV": 1.33, "gap_type": "indirect", "valence_top_at": "near k = (0.25, 0.36, 0.88)", "conduction_bottom_at": "zone-boundary point k = (0.5, 0, 0.5)", "least_direct_gap_eV": 1.43, "least_direct_gap_at": "near k = (0.36, 0.27, 0.56)", "band_gap_with_spin_orbit_eV": 1.33}, "ground_state": {"method": "r²SCAN", "program": "dft", "energy_above_hull_meV_per_atom": 0, "band_gap_eV": 0.82, "magnetic_order": "none"}, "notes_on_the_results": {"notes": ["Spin–orbit coupling doesn't change the gap in r²SCAN on this structure, and so is taken not to change HSE06's."]}, "run_times": {"this_property": ["HSE06 single point with band energies (16 atoms, 81 k-points, bands at 4 k-points): 35 s on 16 vCPUs (Intel Xeon).", "r²SCAN+SOC single point with band energies (16 atoms, 81 k-points, with a search for the band edges over many further k-points): 14 s on 16 vCPUs (Intel Xeon).", "Together these used 13 vCPU-minutes.", "Of these, the runs added for a study of the band edges with spin–orbit coupling (methods run: r²SCAN+SOC) used 3.7 vCPU-minutes.", "A calculation may also rest on runs that weren't added for it."]}}